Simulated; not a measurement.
{"formula": "SrHf2F10", "space_group": "C2/c", "property": "Bader charges", "method": {"name": "r²SCAN, with Bader's analysis of the density", "program": "our DFT code", "known_error": "In our tests on over 100 crystals, our DFT code's and VASP's mean charges of an element differed by 0.01 e in the median, and by about 0.3 e at most, in perchlorates, where our DFT code's match a calculation with all the electrons."}, "notes": ["A Bader charge is not an oxidation state: in a salt it's usually smaller, and in an alloy it also counts how the atoms share the space.", "Our own script averages the atoms' charges, and gives any maximum of the density on a bond between two like atoms of a non-metal or metalloid to those atoms.", "The values leave out spin–orbit coupling.", "The remaining notes are on the crystal's structure and ground state.", "The gap of a halide in r²SCAN is typically 25 to 35% too narrow, by our tests."], "structure": {"cell": {"a": 5.783, "b": 15.683, "c": 8.727, "beta": 106.35}, "sites": [["Sr", "4e", 0, 0.0703, 0.25], ["Hf", "8f", 0.1865, 0.3477, 0.0864], ["F", "4e", 0, 0.3111, 0.25], ["F", "4e", 0, 0.8024, 0.25], ["F", "8f", 0.1315, 0.3634, 0.5692], ["F", "8f", 0.1352, 0.2116, 0.0696], ["F", "8f", 0.1893, 0.06, 1.0263], ["F", "8f", 0.2424, 0.4434, 0.2397]], "relaxed_in": "r²SCAN", "starting_structure": "a guess, made by putting other elements into a known structure and scaling its cell"}, "values": {"mean_charges_e": {"Sr": 1.78, "Hf": 2.92, "F": -0.76}, "mean_basin_volumes_Å3": {"Sr": 17.4, "Hf": 9.6, "F": 15.2}}, "ground_state": {"method": "r²SCAN", "program": "our DFT code", "energy_above_hull_meV_per_atom": 24, "magnetic_order": "none"}, "run_times": {"this_property": ["Our DFT code, r²SCAN single point with Bader charges (26 atoms, 120 k-points): 18 s on 16 vCPUs (AMD EPYC)."]}}